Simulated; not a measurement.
{"formula": "Fr2RbGdF6", "space_group": "Fm-3m", "property": "orbital make-up of the electronic states", "method": {"name": "r²SCAN, with Löwdin's projections of the states", "program": "our DFT code", "known_error": "In our tests on 61 crystals, our DFT code and VASP agreed within 0.05 eV on a centre and 1 point on a share nine times in ten, but another choice of orbitals often changes a share by 10 to 60% of itself, and typically moves a centre by 0.1 eV, or by 0.3 for an early metal's d and 0.7 for a metal's p."}, "notes": ["Our DFT code projects the states on free atoms' orbitals, made orthogonal by Löwdin's method, and our own script averages over energy, so counts and shares are approximate.", "A shell's centre is the mean energy of the middle 80% of its filled states, over all its element's atoms, and its marks are the means around their 10% and 90% points. Its count includes its share of the bonds, so a formally empty shell has one too.", "What a shell has below the lowest energy that is counted, as in the 2s bands of N, O and F, is left out, so its count can be short.", "r²SCAN puts Gd's filled 4f states about 3 eV too high, and its empty ones too low.", "Energies are from the valence-band top, and states are counted down to −12 eV, or −17 for Rb 4p. A shell may have gaps between its marks, so its centre is a mean and needn't be a level. Weight in a distant band can pull a mark far out, and the centre too.", "The shares of the highest filled and the lowest empty state are means over any states that are degenerate with them. Those within 0.3 eV can differ, since a flatter band nearby can outweigh that state.", "The d shell of Gd is wide enough to take in part of the neighbours' states, so its weight in the filled states can be too high.", "These states are calculated without spin–orbit coupling, which would split Gd 4f and Rb 4p.", "The remaining notes are on the crystal's structure and ground state.", "Nearly all the compounds of Fr from which the hull is built are copies of like elements' compounds, so a missing competing phase is likelier than usual.", "The gap of a halide in r²SCAN is typically 25 to 35% too narrow, by our tests.", "With spin–orbit coupling a gap in r²SCAN is usually too narrow, so it needn't be nearer the real one than the gap without.", "r²SCAN can choose the wrong magnetic order, or give one to a crystal that really has none."], "caution": "Some of these results are doubtful; see the notes after them.", "structure": {"cell": {"a": 9.783}, "sites": [["Fr", "8c", 0.25, 0.25, 0.25], ["Rb", "4a", 0, 0, 0], ["Gd", "4b", 0.5, 0.5, 0.5], ["F", "24e", 0.2739, 0, 0]], "relaxed_in": "r²SCAN", "starting_structure": "a guess, made by putting other elements into another crystal's structure, with its cell estimated from like compounds, by learned potentials and a fit to DFT's volumes"}, "values": {"filled_shells": {"Rb 4p": {"electrons_per_atom": 6.0, "centre_eV": -7.18, "lower_mark_eV": -7.2, "upper_mark_eV": -6.4}, "Gd 5d": {"electrons_per_atom": 1.0, "centre_eV": -2.06, "lower_mark_eV": -3.7, "upper_mark_eV": -1.7}, "Gd 4f": {"electrons_per_atom": 7.1, "centre_eV": -0.63, "lower_mark_eV": -1.6, "upper_mark_eV": 0.0}, "F 2p": {"electrons_per_atom": 5.7, "centre_eV": -1.48, "lower_mark_eV": -2.2, "upper_mark_eV": -0.9}}, "shares_within_0.3_eV_of_the_valence_band_top_percent": {"Gd 4f": 63, "F 2p": 36, "the rest": 2}, "shares_within_0.3_eV_of_the_conduction_band_bottom_percent": {"F 2p": 1, "the rest": 99}, "shares_of_the_highest_filled_state_percent": {"Gd 4f": 58, "F 2p": 40, "the rest": 2}, "shares_of_the_lowest_empty_state_percent": {"the rest": 100}, "other_spins_edge_below_the_valence_band_top_eV": 0.91, "other_spins_edge_above_the_conduction_band_bottom_eV": 0.05, "top_and_bottom_have_opposite_spins": false}, "ground_state": {"method": "r²SCAN", "program": "our DFT code", "energy_above_hull_meV_per_atom": 0, "magnetic_order": "ferromagnetic", "kind_of_order_is_decided_in_this_method": false}, "notes_on_the_results": {"notes": ["The highest energy at which Rb 4p holds most of the states is −7.13 eV, and the next band begins 2.15 eV above that.", "The rest of the states lies in shells that aren't named, such as most elements' outer s, or in no orbital, as between the atoms. At the conduction-band bottom it is so large that the named shells are a poor description. Most metals' empty p shells aren't projected on, so their neighbours' counts and shares take in part of that weight.", "The remaining notes are on the crystal's structure and ground state.", "The magnetic order is undecided, since the lowest states are too close to rank with confidence.", "The gap depends on the order: in r²SCAN and on the same k-points, another state, with opposed spins and no net moment, has a gap that is 0.07 eV wider."]}, "run_times": {"this_property": ["Our DFT code, r²SCAN single point with density of states (10 atoms, 5×5×5 k-mesh, 10×10×10 k-mesh for the density of states, spin-polarised): 23 s on 16 vCPUs (Intel Xeon)."]}}